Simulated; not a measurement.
{"property": "energy of a planar fault in a random alloy", "host": "Ag", "host_structure": "fcc", "alloy": "Ag(1−x)Au(x) at x = 0.5", "fault": "midpoint of the slip by 1/6[1 1 -2] on (1 1 1)", "series": ["The midpoint of the slip by 1/6[1 1 -2] on (1 1 1) in fcc Ag(1−x)Au(x)"], "definition": "The energy is the excess over the same cell before it slips, for each unit of area. The midpoint lies at or near the top of the slip's barrier. It's the mean over six planes, each slipped in turn, with no atoms changing places, and so with no segregation. The alloy is taken as random, in the host's structure, and needn't be stable so.", "method": "r²SCAN, with plane waves and PAW, in a leaning periodic cell of 72 atoms with no vacuum, and one fault in its 14 Å. The cell is a special quasirandom one of our own making, with as many guests in each plane, annealed so that their pairs, and the changes in those on slipping, are near a random alloy's. Its volume and atoms were relaxed. After each slip the atoms and the cell's height relaxed again, with each atomic plane's centre held sideways. The plane waves faded out smoothly about a cutoff of 420 eV, with Gaussian smearing of 0.2 eV, and energies are taken to zero width. It was relaxed on 3×3×2 k-points, and its energy is on 6×6×4. The DFT code's search for lower electronic states ran on each final structure, on the coarser mesh, and included magnetic ones. PBEsol and RPBE repeated every slip as single points on r²SCAN's structures, at 330 and 330 eV. The structures were scaled by 0.988 for PBEsol and 1.026 for RPBE, which brings the pure host to that functional's own volume. There is no spin–orbit coupling, and no vibration or temperature. r²SCAN took 3 such cells, from different seeds, and the energy is their mean. The other methods took the first alone, and add r²SCAN's change from that to the mean. The details below are the first's.", "known_errors": "The energy of slip hasn't been checked against measurements. Denser k-meshes moved three metallic alloys' energies by about 2 mJ/m² or less, which is up to a third of a small one. Six pure metals in this short cell were within 3 mJ/m² of their own records, which is 16% for Ag. Dilute cells from different seeds can be alike, and then understate the error. ", "fault_energy_mJ_per_m2": {"r2SCAN": 97.7, "PBEsol": 116, "RPBE": 83.5}, "agreement": "The methods agree on the sign. They span 32.5, or 33% of their mean size.", "by_cell_r2SCAN_mJ_per_m2": [97.6, 97.7, 97.7], "by_slip_mJ_per_m2": {"r2SCAN": [99.4, 95.3, 90.6, 97.5, 96.3, 106], "PBEsol": [117, 115, 111, 116, 115, 122], "RPBE": [85.2, 81.2, 78.0, 82.9, 82.5, 90.5]}, "standard_deviation_of_single_slips_r2SCAN_mJ_per_m2": 5.3, "at_the_fault_r2SCAN": {"on_the_coarser_mesh_mJ_per_m2": 102, "expansion_along_the_normal_ang": 0.08, "bonds_across_a_plane": {"Ag–Ag": {"count": 6.0, "mean_ang": 2.844}, "Ag–Au": {"count": 12.0, "mean_ang": 2.844}, "Au–Au": {"count": 6.0, "mean_ang": 2.849}}}, "before_the_slip_r2SCAN": {"a_ang": 4.113, "a_over_the_host's": 1.0019, "bonds_in_the_cell": {"Ag–Ag": {"count": 107.0, "mean_ang": 2.907}, "Ag–Au": {"count": 218.0, "mean_ang": 2.906}, "Au–Au": {"count": 107.0, "mean_ang": 2.915}}, "mean_bader_charges_e": {"Ag": 0.17, "Au": -0.17}, "cell_ang": [[8.725, -5.037, 0.0], [0.0, 10.074, 0.0], [0.0, 0.0, 14.247]], "atoms_ang": ["Ag 1.453 0.835 1.191", "Au 2.917 3.366 1.196", "Au 4.375 0.857 1.182", "Ag 5.821 3.368 1.191", "Au 7.273 0.848 1.184", "Ag 0.002 8.389 1.190", "Au 1.459 5.877 1.191", "Ag 2.920 -1.680 1.186", "Au 4.384 5.882 1.187", "Ag 5.815 -1.682 1.184", "Ag 7.264 -4.208 1.186", "Au -0.013 3.340 1.183", "Au 2.927 1.680 3.551", "Ag 4.370 4.206 3.568", "Ag 5.818 1.681 3.559", "Ag 7.267 4.200 3.573", "Au -0.006 6.720 3.548", "Au 1.452 -0.841 3.546", "Ag 2.914 6.718 3.560", "Au 4.375 -0.852 3.569", "Ag 5.816 -3.362 3.561", "Au 7.267 -0.860 3.572", "Au -0.010 1.656 3.561", "Ag 1.458 4.194 3.568", "Ag -0.003 0.004 5.944", "Au 1.474 2.517 5.936", "Au 2.913 -0.010 5.955", "Ag 4.363 2.513 5.931", "Ag 5.816 -0.012 5.944", "Au 7.238 2.522 5.931", "Au 0.005 5.044 5.924", "Au 1.444 7.573 5.933", "Au 2.935 5.047 5.926", "Ag 4.368 -2.520 5.939", "Ag 5.820 5.039 5.938", "Ag 7.280 -2.522 5.933", "Ag 1.441 0.846 8.313", "Au 2.926 3.345 8.320", "Ag 4.359 0.829 8.309", "Ag 5.823 3.351 8.313", "Au 7.253 0.849 8.311", "Ag -0.011 8.410 8.315", "Au 1.454 5.894 8.312", "Ag 2.900 -1.675 8.312", "Au 4.377 5.877 8.303", "Ag 5.814 -1.684 8.310", "Au 7.277 -4.195 8.303", "Au -0.006 3.373 8.313", "Au 2.902 1.672 10.676", "Au 4.381 4.178 10.700", "Ag 5.825 1.686 10.687", "Ag 7.276 4.208 10.688", "Ag -0.004 6.723 10.674", "Ag 1.451 -0.834 10.683", "Au 2.895 6.712 10.679", "Au 4.353 -0.835 10.683", "Au 5.811 -3.358 10.691", "Au 7.261 -0.824 10.698", "Ag -0.012 1.682 10.681", "Ag 1.446 4.193 10.690", "Au -0.006 -0.019 13.072", "Au 1.432 2.508 13.056", "Au 2.906 -0.001 13.074", "Ag 4.360 2.529 13.054", "Au 5.822 0.015 13.072", "Ag 7.274 2.527 13.058", "Ag -0.008 5.034 13.056", "Au 1.447 7.551 13.048", "Au 2.900 5.036 13.060", "Ag 4.365 -2.520 13.061", "Ag 5.826 5.037 13.059", "Ag 7.265 -2.528 13.052"]}, "run_times": ["r²SCAN relaxation of the perfect crystal, in the DFT code (1 atoms): 11 s on 8 vCPUs (AMD EPYC).", "r²SCAN relaxation and single point of the perfect alloy, in the DFT code, 3 runs (72 atoms): 866 to 1,351 s each on 16 vCPUs (AMD EPYC, AMD EPYC 9755).", "r²SCAN relaxation and single point of the alloy, slipped on one plane, in the DFT code, 18 runs (72 atoms): 515 to 1,903 s each on 16 vCPUs (AMD EPYC, Intel Xeon).", "PBEsol search for the perfect crystal's volume, in the DFT code (1 atoms): 5 s on 8 vCPUs (AMD EPYC).", "PBEsol single points on r²SCAN's structures, in the DFT code, 7 runs (72 atoms): 173 to 911 s each on 16 vCPUs (AMD EPYC 9755, AMD EPYC 9R45, Intel Xeon).", "RPBE search for the perfect crystal's volume, in the DFT code (1 atoms): 6 s on 8 vCPUs (AMD EPYC).", "RPBE single points on r²SCAN's structures, in the DFT code, 7 runs (72 atoms): 248 to 820 s each on 16 vCPUs (AMD EPYC, Intel Xeon)."]}